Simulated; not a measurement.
{"material": "I-42d CuGaS₂(101) on Fm-3m SrF₂(110)", "family": "junctions of semiconductors and insulators", "design": {"substrate": "SrF2", "film": "CuGaS2", "fit": 1}, "method": "One abrupt interface between two stoichiometric slabs in vacuum, at 0 K, with the film strained to the substrate. Each crystal was relaxed beforehand in r²SCAN+rVV10 in VASP. The learned potential PET-MAD ranked its faces and endings, and with D3 chose the arrangement, and but for a ferromagnet set the film's thinning and inner displacements and each slab's far face, which DFT holds as they are. r²SCAN+rVV10 in our DFT code (PAW, 480 eV, dipole correction) relaxed up to 6 Å on each side of the interface, and the same atoms of each slab alone, for up to three pairs of endings. The values are those of the pair with the highest work of separation less what its two cuts cost in the potential. Band edges are those of the unstrained bulk crystals in HSE06, plus any spin–orbit shift from r²SCAN in VASP, lined up by the atoms' potentials in each slab's middle, and followed to the interface along any field there.", "check_against_measurements": {"summary": "The valence offsets were compared with published measurements on 103 pairs, whatever face was measured, and the conduction offsets on 40, many of them derived from measured gaps. They were 0.91 and 0.93 eV off (root mean square). Half of the valence offsets were within 0.38 eV, but 19 missed by over 1 eV, and the worst by 3.9 eV. Sorted afterwards, those with a face that is said to be made neutral by a partly filled plane, or with a warning of a field, did no better than predicting no change, and those with a gap of over 6 eV were about 1.2 eV off. The work and the dipole are unchecked. About a fifth of the library was added after this comparison: most of its magnets, ordered alloys and semimetals, every crystal of over 24 atoms, and those with Pr, Nd or a noble gas.", "properties": {"valence offset": {"bar": "missed, with a mean error in a change of 0.92 eV, against a bar of 0.35 and 1.76 for predicting no change", "least_change_taken_as_resolved": "0.95 eV"}, "conduction offset": {"bar": "missed, with a mean error in a change of 0.70 eV, against a bar of 0.35 and 1.42 for predicting no change", "least_change_taken_as_resolved": "0.95 eV"}}}, "warnings": ["Nothing tests whether the two crystals would react, or whether this interface could be grown. Other faces, endings or oxygen contents can give very different values."], "caution": "Some of these results are doubtful; see the notes after them.", "substrate": {"formula": "SrF2", "space_group": "Fm-3m", "lattice_lengths_A": [5.774, 5.774, 5.774], "face": "(110)", "cells_in_the_ending": 1, "outer_planes_before_relaxing": "SrF₂, SrF₂ at 2.0 Å", "hse06_gap_eV": 9.07, "spin_orbit_coupling_included": true, "bare_ionisation_energy_eV": 8.58, "bare_electron_affinity_eV": -0.49}, "film": {"formula": "CuGaS2", "space_group": "I-42d", "lattice_lengths_A": [5.306, 5.306, 10.462], "face": "(101)", "cells_in_the_ending": 1, "outer_planes_before_relaxing": "S, Ga at 0.6 Å, S at 1.2 Å, Ga at 1.8 Å", "hse06_gap_eV": 2.18, "spin_orbit_coupling_included": true, "bare_ionisation_energy_eV": 6.1, "bare_electron_affinity_eV": 3.92}, "fit": "3 cells of CuGaS₂(101) on 4 of SrF₂(110), with [13-1] along [1-1-1], in 94.3 Å² and 228 atoms; the film is strained by +2.6% and −1.6% in the plane and −0.7% along its normal", "values": {"valence_offset_eV": 4.3, "conduction_offset_eV": -2.59, "work_of_separation_J_per_m2": 0.61, "shortest_distance_across_A": 1.84, "interface_dipole_eV": 1.82, "alignment": "straddling (type I), with the lower conduction edge in CuGaS₂ and the higher valence edge in CuGaS₂"}, "standard_errors": {}, "definitions": {"valence_offset_eV": "The film's valence edge less the substrate's.", "conduction_offset_eV": "The film's conduction edge less the substrate's.", "work_of_separation_J_per_m2": "The energy to part the interface into two relaxed slabs, with the film still strained.", "shortest_distance_across_A": "The shortest distance between an atom of the substrate and one of the film.", "interface_dipole_eV": "How far joining raises the film's levels against the substrate's, from where a common vacuum level puts them."}, "search": ["the learned potential PET-MAD, with D3's dispersion, relaxed 32 placings of 2 pairs of endings, and has a work of separation of 0.63 J/m² for this one", "SrF₂ ends, before relaxing and in one cell of its face, in SrF₂, SrF₂ at 2.0 Å", "CuGaS₂ ends, before relaxing and in one cell of its face, in S, Ga at 0.6 Å, S at 1.2 Å, Ga at 1.8 Å"], "other_endings": ["in the same DFT with CuGaS₂ ending in Cu, S at 0.6 Å, Cu at 1.2 Å, S at 1.8 Å, which ranks 0.26 J/m² behind: valence offset +3.90 eV, conduction offset −2.98 eV, dipole +1.24 eV and work of separation 0.35 J/m²"], "bonding": "shortest distance across 1.84 Å (Ga–F, the film's atom first); contacts within 1.17 times their covalent radii and 0.7 Å of both atoms' shortest: Ga–F 2.1 per nm² at 1.84–1.88 Å, S–Sr 5.3 per nm² at 3.09–3.40 Å", "structure": {"cell_A": [[8.165, 5.774, 0.0], [-8.165, 5.774, 0.0], [0.0, 0.0, 56.0]], "symbols": "Sr F F Sr F F Sr F F Sr F F Sr F F Sr F F Sr F F Sr F F Sr F F Sr F F Sr F F Sr F F Sr F F Sr F F Sr F F Sr F F Sr F F Sr F F Sr F F Sr F F Sr F F Sr F F Sr F F Sr F F Sr F F Sr F F Sr F F Sr F F Sr F F Sr F F Sr F F Sr F F Sr F F Sr F F Sr F F Sr F F Cu S Cu S Ga S Ga S Cu S Cu S Ga S Ga S Cu S Cu S Ga S Ga S Cu S Cu S Ga S Ga S Cu S Cu S Ga S Ga S Cu S Cu S Ga S Ga S Cu S Cu S Ga S Ga S Cu S Cu S Ga S Ga S Cu S Cu S Ga S Ga S Cu S Cu S Ga S Ga S Cu S Cu S Ga S Ga S Cu S Cu S Ga S Ga S Cu S Cu S Ga S Ga S Cu S Cu S Ga S Ga S Cu S Cu S Ga S Ga S", "substrate_atoms": 108, "positions_from_the_learned_potential_A": [[-4.08, 5.77, 7.63], [-2.04, 7.13, 7.5], [6.13, 4.42, 7.49], [-2.04, 8.66, 9.45], [4.08, 4.33, 9.54], [-4.08, 7.22, 9.54], [-4.08, 5.77, 11.58], [-2.04, 7.22, 11.54], [-2.04, 10.1, 11.54], [-2.04, 8.66, 13.6], [4.08, 4.33, 13.6], [-4.08, 7.22, 13.6], [-4.08, 5.77, 15.64], [-2.04, 7.22, 15.64], [-2.04, 10.1, 15.64], [-2.04, 8.66, 17.68], [4.08, 4.33, 17.68], [-4.08, 7.22, 17.68], [-4.09, 5.81, 19.69], [-2.0, 7.22, 19.75], [-2.04, 10.1, 19.72], [-2.02, 8.65, 21.8], [4.11, 4.32, 21.81], [-4.1, 7.21, 21.71], [-4.09, 5.67, 23.66], [-2.15, 7.09, 23.68], [6.25, 4.76, 23.38], [-0.0, 11.55, 7.63], [-6.12, 7.13, 7.5], [2.04, 4.42, 7.49], [2.04, 2.89, 9.45], [0.0, 4.33, 9.54], [0.0, 1.45, 9.54], [8.16, 5.77, 11.58], [2.04, 1.45, 11.54], [2.04, 4.33, 11.54], [2.04, 2.89, 13.6], [0.0, 4.33, 13.6], [0.0, 1.44, 13.6], [0.0, 0.0, 15.64], [2.04, 1.44, 15.64], [2.04, 4.33, 15.64], [2.04, 2.89, 17.68], [-0.0, 4.33, 17.68], [-0.0, 1.44, 17.68], [-0.0, 0.01, 19.72], [2.0, 1.47, 19.78], [2.05, 4.32, 19.75], [2.06, 2.94, 21.88], [-0.05, 4.3, 21.74], [-0.09, 1.44, 21.89], [-7.96, 5.71, 23.75], [-6.0, 7.14, 23.77], [2.07, 4.88, 23.55], [-0.0, 5.77, 7.63], [2.04, 7.13, 7.5], [-6.12, 4.42, 7.49], [2.04, 8.66, 9.45], [0.0, 10.1, 9.54], [0.0, 7.22, 9.54], [-0.0, 5.77, 11.58], [2.04, 7.22, 11.54], [2.04, 10.1, 11.54], [2.04, 8.66, 13.6], [0.0, 10.1, 13.6], [0.0, 7.22, 13.6], [-0.0, 5.77, 15.64], [2.04, 7.22, 15.64], [2.04, 10.1, 15.64], [2.04, 8.66, 17.68], [0.0, 10.1, 17.68], [0.0, 7.22, 17.68], [0.01, 5.77, 19.72], [2.1, 7.19, 19.73], [-6.12, 4.34, 19.69], [2.05, 8.67, 21.67], [0.07, 10.07, 21.66], [0.11, 7.17, 21.86], [-0.22, 5.66, 23.81], [1.03, 7.29, 25.11], [2.06, 10.08, 23.56], [4.08, 5.77, 7.63], [6.13, 7.13, 7.5], [-2.04, 4.42, 7.49], [-2.04, 2.89, 9.45], [-4.08, 4.33, 9.54], [4.08, 7.22, 9.54], [4.08, 5.77, 11.58], [-2.04, 1.45, 11.54], [-2.04, 4.33, 11.54], [-2.04, 2.89, 13.6], [-4.08, 4.33, 13.6], [4.08, 7.22, 13.6], [4.08, 5.77, 15.64], [-2.04, 1.44, 15.64], [-2.04, 4.33, 15.64], [-2.04, 2.89, 17.68], [-4.08, 4.33, 17.68], [4.08, 7.22, 17.68], [4.09, 5.72, 19.75], [6.08, 7.2, 19.76], [-2.03, 4.34, 19.7], [-2.06, 2.93, 21.7], [-4.08, 4.3, 21.63], [4.11, 7.23, 22.12], [4.23, 5.68, 23.98], [-1.71, 1.21, 25.09], [-2.14, 4.2, 23.72], [-0.81, 5.41, 47.96], [6.24, 6.67, 48.51], [4.88, 7.96, 47.3], [-2.32, 4.26, 47.01], [7.21, 6.1, 46.57], [0.46, 2.03, 45.88], [-0.85, 3.82, 45.29], [5.96, 5.55, 44.7], [4.58, 7.29, 44.15], [-2.2, 3.24, 43.54], [-3.58, 4.98, 42.94], [0.51, 0.94, 42.37], [-0.86, 2.68, 41.78], [-4.94, 4.42, 41.19], [4.59, 6.17, 40.6], [-2.21, 2.12, 40.01], [-3.57, 3.87, 39.43], [-7.65, 5.6, 38.84], [-0.86, 1.56, 38.25], [3.24, 9.08, 37.67], [-0.86, 5.04, 37.08], [5.95, 6.78, 36.49], [-3.58, 2.75, 35.9], [-2.21, 4.49, 35.31], [7.31, 6.23, 34.73], [0.52, 2.19, 34.14], [-0.86, 3.93, 33.55], [5.96, 5.67, 32.97], [4.59, 7.4, 32.38], [-2.22, 3.37, 31.79], [-3.58, 5.11, 31.2], [0.51, 1.08, 30.62], [-0.82, 2.85, 30.05], [-4.91, 4.57, 29.45], [4.51, 6.27, 28.81], [-2.22, 2.24, 28.36], [-3.54, 3.99, 27.69], [-7.65, 5.77, 26.98], [-0.83, 1.81, 26.63], [-4.74, 3.42, 25.93], [4.64, 5.41, 47.96], [-4.65, 6.67, 48.51], [2.16, 2.19, 47.3], [3.12, 4.26, 47.01], [-3.67, 6.1, 46.57], [-2.27, 7.81, 45.88], [4.6, 3.82, 45.29], [-4.93, 5.55, 44.7], [1.86, 1.52, 44.15], [3.24, 3.24, 43.54], [1.86, 4.98, 42.94], [-2.21, 6.72, 42.37], [-3.58, 8.45, 41.78], [0.5, 4.42, 41.19], [-6.3, 6.17, 40.6], [-4.93, 7.9, 40.01], [1.87, 3.87, 39.43], [-2.2, 5.6, 38.84], [-3.58, 7.34, 38.25], [0.51, 3.3, 37.67], [4.59, 5.04, 37.08], [-4.94, 6.78, 36.49], [1.87, 2.75, 35.9], [3.24, 4.49, 35.31], [-3.57, 6.23, 34.73], [-2.2, 7.97, 34.14], [4.59, 3.93, 33.55], [-4.93, 5.67, 32.97], [1.86, 1.63, 32.38], [3.23, 3.37, 31.79], [1.86, 5.12, 31.18], [-2.22, 6.85, 30.61], [-3.57, 8.6, 29.95], [0.5, 4.6, 29.43], [-6.39, 6.21, 28.83], [3.08, 2.26, 28.33], [1.8, 4.07, 27.58], [-2.22, 5.73, 26.97], [-3.2, 7.7, 27.21], [0.45, 3.47, 25.9], [-6.25, 5.41, 47.96], [0.8, 6.67, 48.51], [-0.56, 7.96, 47.3], [0.4, 10.03, 47.01], [1.77, 6.1, 46.57], [3.18, 7.81, 45.88], [1.87, 9.59, 45.29], [0.52, 5.55, 44.7], [-0.86, 7.29, 44.15], [0.52, 9.02, 43.54], [-0.86, 10.75, 42.94], [3.24, 6.72, 42.37], [1.86, 8.45, 41.78], [5.95, 4.42, 41.19], [-0.86, 6.17, 40.6], [0.51, 7.9, 40.01], [-0.85, 9.64, 39.43], [3.24, 5.6, 38.84], [1.86, 7.34, 38.25], [-2.21, 9.08, 37.67], [-6.3, 5.04, 37.08], [0.5, 6.78, 36.49], [-0.86, 8.53, 35.9], [0.51, 10.26, 35.31], [1.87, 6.23, 34.73], [3.24, 7.97, 34.14], [1.86, 9.7, 33.55], [0.51, 5.67, 32.97], [-0.86, 7.4, 32.38], [0.5, 9.14, 31.79], [-0.86, 10.89, 31.21], [3.23, 6.86, 30.61], [1.88, 8.61, 30.04], [5.95, 4.59, 29.46], [-0.92, 6.33, 28.77], [0.48, 8.09, 28.3], [-0.84, 9.88, 27.67], [3.19, 5.77, 27.02], [1.97, 7.67, 26.64], [-2.27, 9.28, 26.04]], "relaxed_positions_A": [[-4.08, 5.77, 7.63], [-2.04, 7.13, 7.5], [6.13, 4.42, 7.49], [-2.04, 8.66, 9.45], [4.08, 4.33, 9.54], [-4.08, 7.22, 9.54], [-4.08, 5.77, 11.58], [-2.04, 7.22, 11.54], [-2.04, 10.1, 11.54], [-2.04, 8.66, 13.6], [4.08, 4.33, 13.6], [-4.08, 7.22, 13.6], [-4.08, 5.77, 15.64], [-2.04, 7.22, 15.64], [-2.04, 10.1, 15.64], [-2.04, 8.66, 17.68], [4.08, 4.33, 17.68], [-4.08, 7.22, 17.68], [-4.09, 5.81, 19.69], [-2.0, 7.22, 19.73], [-2.05, 10.1, 19.71], [-2.02, 8.65, 21.79], [4.1, 4.29, 21.79], [-4.1, 7.21, 21.69], [-4.1, 5.67, 23.66], [-2.15, 7.08, 23.62], [6.24, 4.84, 23.26], [-0.0, 11.55, 7.63], [-6.12, 7.13, 7.5], [2.04, 4.42, 7.49], [2.04, 2.89, 9.45], [0.0, 4.33, 9.54], [0.0, 1.45, 9.54], [8.16, 5.77, 11.58], [2.04, 1.45, 11.54], [2.04, 4.33, 11.54], [2.04, 2.89, 13.6], [0.0, 4.33, 13.6], [0.0, 1.44, 13.6], [0.0, 0.0, 15.64], [2.04, 1.44, 15.64], [2.04, 4.33, 15.64], [2.04, 2.89, 17.68], [0.0, 4.33, 17.68], [0.0, 1.44, 17.68], [-0.01, 0.0, 19.73], [1.99, 1.47, 19.75], [2.05, 4.32, 19.74], [2.04, 2.94, 21.87], [-0.06, 4.29, 21.73], [-0.09, 1.44, 21.86], [-7.96, 5.72, 23.74], [-6.01, 7.14, 23.73], [2.06, 4.93, 23.46], [-0.0, 5.77, 7.63], [2.04, 7.13, 7.5], [-6.12, 4.42, 7.49], [2.04, 8.66, 9.45], [0.0, 10.1, 9.54], [0.0, 7.22, 9.54], [-0.0, 5.77, 11.58], [2.04, 7.22, 11.54], [2.04, 10.1, 11.54], [2.04, 8.66, 13.6], [0.0, 10.1, 13.6], [0.0, 7.22, 13.6], [0.0, 5.77, 15.64], [2.04, 7.22, 15.64], [2.04, 10.1, 15.64], [2.04, 8.66, 17.68], [0.0, 10.1, 17.68], [0.0, 7.22, 17.68], [0.02, 5.77, 19.73], [2.09, 7.19, 19.71], [-6.12, 4.33, 19.68], [2.05, 8.65, 21.67], [0.08, 10.04, 21.64], [0.1, 7.17, 21.84], [-0.23, 5.66, 23.81], [1.04, 7.33, 25.04], [2.05, 10.1, 23.51], [4.08, 5.77, 7.63], [6.13, 7.13, 7.5], [-2.04, 4.42, 7.49], [-2.04, 2.89, 9.45], [-4.08, 4.33, 9.54], [4.08, 7.22, 9.54], [4.08, 5.77, 11.58], [-2.04, 1.45, 11.54], [-2.04, 4.33, 11.54], [-2.04, 2.89, 13.6], [-4.08, 4.33, 13.6], [4.08, 7.22, 13.6], [4.08, 5.77, 15.64], [-2.04, 1.44, 15.64], [-2.04, 4.33, 15.64], [-2.04, 2.89, 17.68], [-4.08, 4.33, 17.68], [4.08, 7.22, 17.68], [4.09, 5.72, 19.77], [6.08, 7.21, 19.73], [-2.03, 4.34, 19.7], [-2.06, 2.91, 21.7], [-4.08, 4.29, 21.62], [4.1, 7.2, 22.06], [4.22, 5.69, 23.98], [-1.73, 1.23, 25.03], [-2.15, 4.21, 23.69], [-0.82, 5.42, 47.91], [6.23, 6.68, 48.46], [4.87, 7.97, 47.25], [-2.34, 4.27, 46.96], [7.2, 6.11, 46.52], [0.44, 2.04, 45.83], [-0.86, 3.83, 45.24], [5.95, 5.56, 44.65], [4.57, 7.3, 44.1], [-2.22, 3.25, 43.49], [-3.59, 4.99, 42.9], [0.5, 0.95, 42.32], [-0.87, 2.69, 41.73], [-4.95, 4.43, 41.14], [4.57, 6.17, 40.55], [-2.22, 2.13, 39.96], [-3.59, 3.88, 39.38], [-7.66, 5.61, 38.79], [-0.87, 1.57, 38.2], [3.22, 9.09, 37.62], [-0.87, 5.05, 37.03], [5.93, 6.79, 36.44], [-3.59, 2.76, 35.86], [-2.22, 4.5, 35.27], [7.3, 6.24, 34.68], [0.5, 2.2, 34.09], [-0.87, 3.94, 33.5], [5.94, 5.68, 32.92], [4.57, 7.41, 32.33], [-2.23, 3.38, 31.74], [-3.59, 5.13, 31.16], [0.5, 1.08, 30.57], [-0.83, 2.85, 30.01], [-4.92, 4.57, 29.4], [4.52, 6.26, 28.77], [-2.23, 2.24, 28.31], [-3.55, 4.0, 27.65], [-7.66, 5.78, 26.94], [-0.85, 1.82, 26.58], [-4.73, 3.41, 25.87], [4.62, 5.42, 47.91], [-4.66, 6.68, 48.46], [2.15, 2.2, 47.25], [3.11, 4.27, 46.96], [-3.69, 6.11, 46.52], [-2.28, 7.82, 45.83], [4.58, 3.83, 45.24], [-4.94, 5.56, 44.65], [1.84, 1.53, 44.1], [3.23, 3.25, 43.49], [1.85, 4.99, 42.9], [-2.22, 6.72, 42.32], [-3.59, 8.46, 41.73], [0.49, 4.43, 41.14], [-6.31, 6.17, 40.55], [-4.94, 7.91, 39.96], [1.86, 3.88, 39.38], [-2.22, 5.61, 38.79], [-3.59, 7.35, 38.2], [0.5, 3.31, 37.62], [4.57, 5.05, 37.03], [-4.95, 6.79, 36.44], [1.85, 2.76, 35.86], [3.22, 4.5, 35.27], [-3.59, 6.24, 34.68], [-2.22, 7.97, 34.09], [4.57, 3.94, 33.5], [-4.94, 5.68, 32.92], [1.85, 1.64, 32.33], [3.21, 3.38, 31.74], [1.85, 5.13, 31.15], [-2.22, 6.86, 30.55], [-3.61, 8.6, 29.92], [0.49, 4.59, 29.38], [-6.37, 6.22, 28.78], [3.08, 2.26, 28.27], [1.79, 4.07, 27.55], [-2.22, 5.74, 26.93], [-3.21, 7.71, 27.15], [0.48, 3.45, 25.84], [-6.26, 5.42, 47.91], [0.79, 6.68, 48.46], [-0.57, 7.97, 47.25], [0.38, 10.04, 46.96], [1.76, 6.11, 46.52], [3.16, 7.82, 45.83], [1.86, 9.6, 45.24], [0.5, 5.56, 44.65], [-0.88, 7.3, 44.1], [0.5, 9.02, 43.49], [-0.87, 10.76, 42.9], [3.22, 6.72, 42.32], [1.85, 8.46, 41.73], [5.93, 4.43, 41.14], [-0.87, 6.17, 40.55], [0.5, 7.91, 39.96], [-0.86, 9.65, 39.38], [3.23, 5.61, 38.79], [1.85, 7.35, 38.2], [-2.22, 9.09, 37.62], [-6.31, 5.05, 37.03], [0.49, 6.79, 36.44], [-0.87, 8.54, 35.86], [0.5, 10.27, 35.27], [1.86, 6.24, 34.68], [3.23, 7.97, 34.09], [1.85, 9.71, 33.5], [0.5, 5.68, 32.92], [-0.87, 7.41, 32.33], [0.49, 9.15, 31.74], [-0.87, 10.9, 31.17], [3.22, 6.86, 30.56], [1.86, 8.61, 29.99], [5.95, 4.58, 29.41], [-0.89, 6.32, 28.73], [0.47, 8.1, 28.24], [-0.85, 9.89, 27.62], [3.17, 5.77, 26.98], [1.96, 7.68, 26.59], [-2.26, 9.28, 25.96]], "largest_force_eV_per_A": 0.075}, "notes_on_the_results": {"known_limit": "The crystals have begun to react or mix, which the values include, where atoms have lost at least half of their shortest bonds to their own crystal and are bonded to the other: 1 F of SrF₂ (from Sr to Ga). Where a line on other endings gives only their values, their warnings weren't printed. Such an ending may have a field, charge in its bands, next to no gap or rearranged atoms, as about half of those in a test of junctions did. Our DFT code often warns that a k-mesh, which is shifted off Γ, lacks the crystal's symmetry. For 107 bulk crystals with that warning, the HSE06 gaps were within 0.1 eV of VASP's. Its effect on the slabs is untested.", "warnings": ["The interface has rearranged, moving an atom of F in SrF₂ by 1.6 Å. The work includes that, and another search could end elsewhere."]}, "run_times": ["structure search with the learned potential PET-MAD and D3 (228 atoms): 424 s on 16 vCPUs (AMD EPYC).", "r²SCAN+rVV10 potentials and edges of a bulk crystal in our DFT code, 2 runs (3 to 8 atoms): 7 to 8 s each on 16 vCPUs (AMD EPYC, Intel Xeon).", "HSE06 band edges of a bulk crystal in our DFT code, 2 runs (3 to 8 atoms): 9 to 11 s each on 16 vCPUs (AMD EPYC, Intel Xeon).", "r²SCAN+rVV10 relaxation of a slab in our DFT code, 5 runs (108 to 228 atoms): 53 to 928 s each on 16 vCPUs (AMD EPYC).", "r²SCAN+rVV10 single point of a slab in our DFT code, 5 runs (108 to 228 atoms): 38 to 239 s each on 16 vCPUs (AMD EPYC, Intel Xeon)."]}